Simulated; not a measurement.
{"material": "Fm-3m Rh(100) on Cmc2₁ Sr₂Nb₂O₇(010)", "family": "metals on semiconductors and insulators", "design": {"substrate": "Sr2Nb2O7", "film": "Rh", "fit": 1}, "method": "One abrupt interface between two stoichiometric slabs in vacuum, at 0 K, with the film strained to the substrate. Indices are on the axes of each space group's standard setting. Each crystal was relaxed beforehand in r²SCAN+rVV10 in VASP. The learned potential PET-MAD ranked its faces and endings, and with D3 chose the arrangement, and but for magnetic metals and some other magnets set the film's thinning and inner displacements and each slab's far face, which DFT holds as they are. r²SCAN+rVV10 in our DFT code (PAW, 480 eV, dipole correction) relaxed up to 6 Å on each side of the interface, and the same atoms of each slab alone, for up to three pairs of endings. The values are those of the pair with the highest work of separation less the cost of its two cuts, which is the potential's less what the bare slabs gain in DFT. Band edges are those of the unstrained bulk crystals in HSE06, plus any spin–orbit shift from r²SCAN in VASP, lined up by the atoms' potentials in each slab's middle, and followed to the interface along any field there.", "check_against_measurements": {"summary": "The barriers were compared with published measurements on 249 pairs, whatever face was measured and with a pair's two barriers related by its measured gap, and were 0.45 eV off for electrons and 0.53 for holes (root mean square), with the largest misses on wide gaps. Their differences between two substrates under one metal beat predicting none, though for electrons only narrowly without the gaps of over 5 eV, but those between two metals on one substrate didn't: they were 0.44 eV off against 0.38, though 70% of those measured at 0.2 eV or more had the right sign. The works were compared with those of 62 pairs, mostly from liquid drops on ceramics or glass and then raised by 28% (the median by which the solid metals' calculated surface energies exceed their liquids' measured surface tensions), and were 0.76 J/m² too high on average, most of all on nitrides, SiC and diamond, and their differences were worse than predicting none (1.04 against 0.54 J/m²). The dipole is unchecked. Where two metals' barriers were calculated to differ by 0.65 eV or more, the measured difference was typically a third of that, so a ranking of metals is the calculation's, and may not hold in real contacts. The 25 electron barriers that were calculated at 0.6 eV or less, with 1.5 eV or more for holes, were 0.5 eV too low on average. About a fifth of the library was added after this comparison: most of its magnets, ordered alloys and semimetals, every crystal of over 24 atoms, and those with Pr, Nd or a noble gas. Eleven electron barriers with those metals, seven of them Cr's, were then 0.77 eV off, or 0.43 without Cr on BN, which was 2.2 eV too low. Three more were stopped unfinished.", "properties": {"electron barrier": {"bar": "missed, with an error in a change of substrate of 0.63 eV, against a bar of 0.40 and 1.31 for predicting no change", "least_change_taken_as_resolved": "0.65 eV"}, "hole barrier": {"bar": "missed, with an error in a change of substrate of 0.80 eV, against a bar of 0.40 and 1.71 for predicting no change", "least_change_taken_as_resolved": "0.8 eV"}}, "failed": {"a barrier's change between two metals on one substrate": "an error of 0.44 eV, against a bar of 0.40 and 0.38 for predicting no change", "work of separation": "an error in a change of 1.04 J/m², against a bar of 0.45 and 0.54 for predicting no change"}}, "known_limit": "Against measurements of liquid metals on crystals with a gap, this method's works of separation did worse than predicting no change. They are those of ideal, clean faces, and can be many times the measured ones, above all on diamond, SiC and nitrides. Our DFT code often warns that a k-mesh, which is shifted off Γ, lacks the crystal's symmetry. For 107 bulk crystals with that warning, the HSE06 gaps were within 0.1 eV of VASP's. Its effect on the slabs is untested.", "warnings": ["Nothing tests how far the two crystals would react in time, or whether this interface could be grown. Other faces, endings or oxygen contents can give very different values."], "caution": "Some of these results are doubtful; see the notes after them.", "substrate": {"formula": "Sr2Nb2O7", "space_group": "Cmc2_1", "lattice_lengths_A": [3.961, 26.652, 5.713], "face": "(010)", "cells_in_the_ending": 1, "outer_planes_before_relaxing": "SrO, O at 0.4 Å, Nb at 1.4 Å, O at 1.7 Å", "on_the_relaxed_bare_face": "each element's outermost atom lies at a depth of 0.0 Å for O, 0.7 Å for Sr and 1.3 Å for Nb", "hse06_gap_eV": 4.05, "r2scan_rvv10_gap_without_spin_orbit_coupling_eV": 3.18, "spin_orbit_coupling_included": true, "bare_ionisation_energy_eV": 7.7, "bare_electron_affinity_eV": 3.65}, "film": {"formula": "Rh", "space_group": "Fm-3m", "lattice_lengths_A": [3.795, 3.795, 3.795], "face": "(100)", "cells_in_the_ending": 1, "outer_planes_before_relaxing": "Rh, Rh at 1.9 Å", "note": "The lattice lengths are the unstrained crystal's, and the bare levels the strained film's.", "bare_work_function_eV": 5.17}, "fit": "6 cells of Rh(100) on 2 of Sr₂Nb₂O₇(010), with [001] along [100], in 45.3 Å² and 130 atoms; the film is strained by +4.4% and +0.4% in the plane and −1.9% along its normal", "values": {"electron_barrier_eV": 0.12, "hole_barrier_eV": 3.94, "work_of_separation_J_per_m2": 0.94, "shortest_distance_across_A": 2.13, "interface_dipole_eV": 1.41}, "standard_errors": {"electron_barrier_eV": 0.2, "hole_barrier_eV": 0.2, "interface_dipole_eV": 0.2}, "definitions": {"electron_barrier_eV": "The substrate's conduction edge less the Fermi level.", "hole_barrier_eV": "The Fermi level less the substrate's valence edge.", "work_of_separation_J_per_m2": "The energy to part the interface into two relaxed slabs, with the film still strained.", "shortest_distance_across_A": "The shortest distance between an atom of the substrate and one of the film.", "interface_dipole_eV": "How far joining raises the film's levels against the substrate's, from where a common vacuum level puts them.", "standard_errors": "Rough allowances for tied endings, a field in a slab, charge in r²SCAN's bands or a semimetal's gap on the k-mesh. They aren't statistical, and leave out the method's own error."}, "search": ["the learned potential PET-MAD, with D3's dispersion, relaxed 32 placings, and has a work of separation of 1.02 J/m² for this one", "Sr₂Nb₂O₇ ends, before relaxing and in one cell of its face, in SrO, O at 0.4 Å, Nb at 1.4 Å, O at 1.7 Å"], "other_endings": [], "bonding": "shortest distance across 2.13 Å (Rh–O, the film's atom first); contacts within 1.17 times their covalent radii and 0.7 Å of both atoms' shortest: Rh–O 6.6 per nm² at 2.13–2.25 Å, Rh–Sr 6.6 per nm² at 2.97–3.69 Å", "structure": {"cell_A": [[3.961, 0.0, 0.0], [0.0, 11.426, 0.0], [0.0, 0.0, 51.2]], "symbols": "O Sr O Nb O O O Nb Sr O O O O Sr Nb O O O Nb O Sr O O Sr O Nb O O O Nb Sr O O O O Sr Nb O O O Nb O Sr O O Sr O Nb O O O Nb Sr O O O O Sr Nb O O O Nb O Sr O O Sr O Nb O O O Nb Sr O O O O Sr Nb O O O Nb O Sr O Rh Rh Rh Rh Rh Rh Rh Rh Rh Rh Rh Rh Rh Rh Rh Rh Rh Rh Rh Rh Rh Rh Rh Rh Rh Rh Rh Rh Rh Rh Rh Rh Rh Rh Rh Rh Rh Rh Rh Rh Rh Rh", "substrate_atoms": 88, "positions_from_the_learned_potential_A": [[0.0, 1.04, 6.78], [1.98, 2.41, 7.47], [0.0, 3.89, 7.16], [0.0, 5.46, 8.06], [1.98, 11.38, 8.44], [0.0, 1.75, 9.46], [0.0, 4.61, 10.01], [0.01, 2.88, 10.92], [1.99, 0.02, 11.07], [1.98, 2.99, 11.15], [0.0, 1.42, 12.26], [0.0, 4.28, 12.68], [1.98, 0.14, 13.77], [1.98, 2.87, 13.85], [0.0, 0.01, 14.02], [0.0, 1.74, 14.94], [0.0, 4.56, 15.44], [1.98, 2.88, 16.5], [0.0, 2.69, 16.8], [0.0, 1.18, 17.81], [1.98, 5.35, 17.97], [3.96, 3.9, 18.21], [1.98, 1.04, 20.05], [0.0, 2.5, 20.3], [1.98, 4.04, 20.45], [1.98, 5.55, 21.47], [0.0, 0.03, 21.77], [1.98, 1.7, 22.82], [1.98, 4.6, 23.32], [1.98, 2.86, 24.24], [3.96, 0.02, 24.42], [0.0, 3.0, 24.49], [1.98, 1.42, 25.59], [1.98, 4.28, 26.0], [0.0, 0.13, 27.14], [0.0, 2.9, 27.12], [1.98, 0.04, 27.3], [1.98, 1.8, 28.18], [1.98, 4.65, 28.8], [0.0, 2.91, 29.74], [1.99, 2.71, 30.07], [1.98, 1.11, 30.87], [0.0, 5.41, 30.63], [1.98, 3.97, 31.46], [0.0, 6.76, 6.78], [1.98, 8.12, 7.47], [0.0, 9.6, 7.16], [0.0, 11.17, 8.06], [1.98, 5.67, 8.44], [0.0, 7.46, 9.46], [0.0, 10.32, 10.01], [0.01, 8.59, 10.92], [1.99, 5.73, 11.07], [1.98, 8.71, 11.15], [0.0, 7.14, 12.26], [0.0, 9.99, 12.68], [1.98, 5.86, 13.77], [1.98, 8.59, 13.85], [0.0, 5.72, 14.02], [0.0, 7.45, 14.94], [0.0, 10.27, 15.44], [1.98, 8.6, 16.5], [0.0, 8.4, 16.8], [0.0, 6.89, 17.81], [1.98, 11.07, 17.97], [3.96, 9.61, 18.21], [1.98, 6.76, 20.05], [0.0, 8.21, 20.3], [1.98, 9.75, 20.45], [1.98, 11.26, 21.47], [0.0, 5.74, 21.77], [1.98, 7.41, 22.82], [1.98, 10.31, 23.32], [1.98, 8.58, 24.24], [3.96, 5.73, 24.42], [0.0, 8.71, 24.49], [1.98, 7.14, 25.59], [1.98, 9.99, 26.0], [0.0, 5.87, 27.12], [0.0, 8.62, 27.18], [1.98, 5.77, 27.3], [1.98, 7.47, 28.32], [1.98, 10.31, 28.78], [0.0, 8.59, 29.85], [1.98, 8.46, 30.19], [1.98, 6.92, 31.21], [0.0, 11.13, 30.6], [1.98, 9.79, 31.48], [1.99, 10.78, 44.42], [0.01, 10.78, 42.67], [1.99, 10.78, 40.81], [0.01, 10.78, 38.95], [1.99, 10.77, 37.08], [0.01, 10.78, 35.24], [1.99, 10.78, 33.4], [1.99, 3.16, 44.42], [0.01, 3.16, 42.67], [1.99, 3.17, 40.81], [0.01, 3.17, 38.95], [1.99, 3.16, 37.1], [0.01, 3.14, 35.26], [1.99, 3.23, 33.42], [0.01, 1.26, 44.42], [1.99, 1.26, 42.67], [0.01, 1.26, 40.81], [1.99, 1.26, 38.95], [0.01, 1.25, 37.08], [1.99, 1.25, 35.16], [0.01, 1.25, 33.47], [1.99, 6.97, 44.42], [0.01, 6.97, 42.67], [1.99, 6.97, 40.81], [0.01, 6.97, 38.95], [1.99, 6.99, 37.1], [0.01, 6.99, 35.25], [1.99, 6.92, 33.38], [0.01, 5.07, 44.42], [1.99, 5.07, 42.67], [0.01, 5.07, 40.81], [1.99, 5.07, 38.95], [0.01, 5.07, 37.1], [1.99, 5.09, 35.28], [0.01, 5.07, 33.6], [0.01, 8.88, 44.42], [1.99, 8.88, 42.67], [0.01, 8.88, 40.81], [1.99, 8.88, 38.95], [0.01, 8.89, 37.09], [1.99, 8.85, 35.21], [0.01, 8.88, 33.48]], "relaxed_positions_A": [[0.0, 1.04, 6.78], [1.98, 2.41, 7.47], [0.0, 3.89, 7.16], [0.0, 5.46, 8.06], [1.98, 11.38, 8.44], [0.0, 1.75, 9.46], [0.0, 4.61, 10.01], [0.01, 2.88, 10.92], [1.99, 0.02, 11.07], [1.98, 2.99, 11.15], [0.0, 1.42, 12.26], [0.0, 4.28, 12.68], [1.98, 0.14, 13.77], [1.98, 2.87, 13.85], [0.0, 0.01, 14.02], [0.0, 1.74, 14.94], [0.0, 4.56, 15.44], [1.98, 2.88, 16.5], [0.0, 2.69, 16.8], [0.0, 1.18, 17.81], [1.98, 5.35, 17.97], [3.96, 3.9, 18.21], [1.98, 1.04, 20.05], [0.0, 2.5, 20.3], [1.98, 4.04, 20.45], [1.98, 5.55, 21.47], [0.0, 0.03, 21.77], [1.98, 1.7, 22.82], [1.98, 4.6, 23.32], [1.98, 2.86, 24.24], [3.96, 0.02, 24.42], [0.0, 3.0, 24.49], [1.98, 1.42, 25.59], [1.98, 4.28, 26.0], [0.0, 0.12, 27.12], [0.0, 2.91, 27.13], [1.98, 0.04, 27.31], [1.98, 1.79, 28.18], [1.98, 4.65, 28.79], [0.0, 2.92, 29.72], [1.98, 2.7, 30.07], [1.98, 1.1, 30.86], [0.0, 5.4, 30.73], [1.98, 3.94, 31.46], [0.0, 6.76, 6.78], [1.98, 8.12, 7.47], [0.0, 9.6, 7.16], [0.0, 11.17, 8.06], [1.98, 5.67, 8.44], [0.0, 7.46, 9.46], [0.0, 10.32, 10.01], [0.01, 8.59, 10.92], [1.99, 5.73, 11.07], [1.98, 8.71, 11.15], [0.0, 7.14, 12.26], [0.0, 9.99, 12.68], [1.98, 5.86, 13.77], [1.98, 8.59, 13.85], [0.0, 5.72, 14.02], [0.0, 7.45, 14.94], [0.0, 10.27, 15.44], [1.98, 8.6, 16.5], [0.0, 8.4, 16.8], [0.0, 6.89, 17.81], [1.98, 11.07, 17.97], [3.96, 9.61, 18.21], [1.98, 6.76, 20.05], [0.0, 8.21, 20.3], [1.98, 9.75, 20.45], [1.98, 11.26, 21.47], [0.0, 5.74, 21.77], [1.98, 7.41, 22.82], [1.98, 10.31, 23.32], [1.98, 8.58, 24.24], [3.96, 5.73, 24.42], [0.0, 8.71, 24.49], [1.98, 7.14, 25.59], [1.98, 9.99, 26.0], [0.0, 5.87, 27.1], [0.0, 8.62, 27.2], [1.98, 5.77, 27.32], [1.98, 7.46, 28.32], [1.98, 10.31, 28.78], [0.0, 8.61, 29.84], [1.98, 8.46, 30.2], [1.98, 6.92, 31.2], [0.0, 11.14, 30.69], [1.98, 9.78, 31.5], [1.99, 10.76, 44.5], [0.01, 10.76, 42.75], [1.99, 10.76, 40.89], [0.01, 10.76, 39.03], [1.99, 10.76, 37.17], [0.01, 10.76, 35.32], [1.99, 10.75, 33.44], [1.99, 3.14, 44.5], [0.01, 3.14, 42.75], [1.99, 3.14, 40.89], [0.01, 3.14, 39.03], [1.99, 3.14, 37.19], [0.01, 3.12, 35.35], [1.99, 3.2, 33.46], [0.01, 1.24, 44.5], [1.99, 1.24, 42.75], [0.01, 1.24, 40.89], [1.99, 1.24, 39.03], [0.01, 1.23, 37.18], [1.99, 1.23, 35.26], [0.01, 1.24, 33.56], [1.99, 6.95, 44.5], [0.01, 6.95, 42.75], [1.99, 6.95, 40.89], [0.01, 6.95, 39.03], [1.99, 6.96, 37.18], [0.01, 6.97, 35.35], [1.99, 6.91, 33.45], [0.01, 5.05, 44.5], [1.99, 5.05, 42.75], [0.01, 5.05, 40.89], [1.99, 5.05, 39.03], [0.01, 5.05, 37.19], [1.99, 5.06, 35.36], [0.01, 5.05, 33.68], [0.01, 8.86, 44.5], [1.99, 8.86, 42.75], [0.01, 8.86, 40.89], [1.99, 8.86, 39.03], [0.01, 8.87, 37.18], [1.99, 8.84, 35.31], [0.01, 8.83, 33.58]], "largest_force_eV_per_A": 0.074}, "notes_on_the_results": {"warnings": ["The Fermi level has reached r²SCAN's own conduction band, whose carriers hold it back, so the barriers are less sure. The edges are read just behind the relaxed atoms."]}, "run_times": ["structure search with the learned potential PET-MAD and D3 (130 atoms): 312 s on 16 vCPUs (AMD EPYC).", "r²SCAN+rVV10 potentials and edges of a bulk crystal in our DFT code (22 atoms): 8 s on 16 vCPUs (AMD EPYC).", "HSE06 band edges of a bulk crystal in our DFT code (22 atoms): 18 s on 60 vCPUs (AMD EPYC).", "r²SCAN+rVV10 relaxation of a slab in our DFT code, 3 runs (42 to 130 atoms): 38 to 326 s each on 16 vCPUs (AMD EPYC).", "r²SCAN+rVV10 single point of a slab in our DFT code (130 atoms): 216 s on 60 vCPUs (AMD EPYC).", "r²SCAN+rVV10 single point of a slab in our DFT code, 2 runs (42 to 88 atoms): 20 to 118 s each on 16 vCPUs (AMD EPYC)."]}